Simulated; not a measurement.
{"series": "Ordered monolayers: R = 1H,1H,2H,2H-perfluorodecyl; bare Cu₂O(111); 2.15 molecules per nm²", "what_changes": "the head", "about": "These values are gathered from the members' own records, and the series may have further members that aren't given here. A pair of members is compared in the methods that have both. The methods disagree on it if two put it in opposite orders, each by more than any stated margin, and it's otherwise too close to tell if one is within that margin. Signs are counted likewise. A percentage is null where the mean size is within the margin. Agreement between methods doesn't show that they're right.", "quantities": [{"quantity": "the energy of the equation, per molecule, in eV", "methods_and_checks": ["Plane-wave PAW DFT in VASP 6.6.1, at 0 K with no vibrations. rev-vdW-DF2 relaxed the structures, and r²SCAN+rVV10, optB88-vdW and BEEF-vdW are single points on those. These calculations missed our marks against measured monolayers, as their changes of work function are off by 69 to 87%, mostly too negative, and their energies are unchecked. A second, harder search of 55 random layers found a packing over 0.1 eV lower for 3 of them, by up to 0.3 eV (16%). It moved their changes of work function, which depend strongly on the packing, by about 0.14 eV (12%) on average, and by up to 1.6 eV."], "members": [{"member": "R–COOH → RCOO* + H*", "note": "Protons moved as it relaxed. In each cell the molecules have given none to the face, where by the equation they give 2. The values are of the relaxed structure. One of the face's Cu has moved by 1.2 Å under the layer, and the values include that change of the face.", "rev-vdW-DF2": -2.09, "r²SCAN+rVV10": -2.37, "optB88-vdW": -2.58, "BEEF-vdW": -2.0}, {"member": "R–NH₂ → RNH₂*", "note": "One of the face's Cu has moved by 1.1 Å under the layer, and the values include that change of the face.", "rev-vdW-DF2": -2.2, "r²SCAN+rVV10": -2.5, "optB88-vdW": -2.67, "BEEF-vdW": -2.05}, {"member": "R–OH → RO* + H*", "note": "Protons moved as it relaxed. In each cell the molecules have given none to the face, where by the equation they give 2. The values are of the relaxed structure. One of the face's Cu has moved by 1.4 Å under the layer, and the values include that change of the face.", "rev-vdW-DF2": -1.68, "r²SCAN+rVV10": -1.98, "optB88-vdW": -2.17, "BEEF-vdW": -1.59}, {"member": "R–PO(OH)₂ → RPO₃H* + H*", "note": "A proton has passed between the cell's heads, which hold 0 and 2 acidic H, so the equation gives only their average form. Protons have made water of 1 of the face's own O in each cell, which stays in the layer. One of the face's O has moved by 3.7 Å under the layer, and the values include that change of the face.", "rev-vdW-DF2": -2.82, "r²SCAN+rVV10": -3.22, "optB88-vdW": -3.32, "BEEF-vdW": -2.58}, {"member": "R–SH → RS* + H*", "note": "Protons have made water of 1 of the face's own O in each cell, which stays in the layer. One of the face's O has moved by 2.9 Å under the layer, and the values include that change of the face.", "rev-vdW-DF2": -2.59, "r²SCAN+rVV10": -3.02, "optB88-vdW": -3.0, "BEEF-vdW": -2.32}, {"member": "R–SO₃H → RSO₃* + H*", "note": "One of the face's Cu has moved by 1.0 Å under the layer, and the values include that change of the face.", "rev-vdW-DF2": -2.64, "r²SCAN+rVV10": -3.05, "optB88-vdW": -3.22, "BEEF-vdW": -2.55}], "agreement": {"margin": 0.1, "all methods": {"on_each_member's_sign": {"agree": 6, "disagree": 0}, "on_each_pair's_order": {"agree": 12, "disagree": 0, "too_close_to_tell": 3}}, "r²SCAN+rVV10 against rev-vdW-DF2": {"on_each_member's_sign": {"agree": 6, "disagree": 0}, "on_each_pair's_order": {"agree": 14, "disagree": 0, "too_close_to_tell": 1}, "mean_difference": -0.353, "mean_absolute_difference_as_percent_of_the_mean_size": 15.1, "mean_absolute_difference_in_changes_between_members_as_percent_of_their_mean_size": 15.2}, "optB88-vdW against rev-vdW-DF2": {"on_each_member's_sign": {"agree": 6, "disagree": 0}, "on_each_pair's_order": {"agree": 12, "disagree": 0, "too_close_to_tell": 3}, "mean_difference": -0.49, "mean_absolute_difference_as_percent_of_the_mean_size": 21.0, "mean_absolute_difference_in_changes_between_members_as_percent_of_their_mean_size": 12.1}, "BEEF-vdW against rev-vdW-DF2": {"on_each_member's_sign": {"agree": 6, "disagree": 0}, "on_each_pair's_order": {"agree": 12, "disagree": 0, "too_close_to_tell": 3}, "mean_difference": 0.155, "mean_absolute_difference_as_percent_of_the_mean_size": 6.6, "mean_absolute_difference_in_changes_between_members_as_percent_of_their_mean_size": 18.2}}}, {"quantity": "the change of work function, in eV", "methods_and_checks": ["Plane-wave PAW DFT in VASP 6.6.1, at 0 K with no vibrations. rev-vdW-DF2 relaxed the structures, and r²SCAN+rVV10, optB88-vdW and BEEF-vdW are single points on those. These calculations missed our marks against measured monolayers, as their changes of work function are off by 69 to 87%, mostly too negative, and their energies are unchecked. A second, harder search of 55 random layers found a packing over 0.1 eV lower for 3 of them, by up to 0.3 eV (16%). It moved their changes of work function, which depend strongly on the packing, by about 0.14 eV (12%) on average, and by up to 1.6 eV."], "members": [{"member": "R–COOH → RCOO* + H*", "note": "Protons moved as it relaxed. In each cell the molecules have given none to the face, where by the equation they give 2. The values are of the relaxed structure. One of the face's Cu has moved by 1.2 Å under the layer, and the values include that change of the face.", "rev-vdW-DF2": 0.05, "r²SCAN+rVV10": 0.02, "optB88-vdW": 0.05, "BEEF-vdW": 0.12}, {"member": "R–NH₂ → RNH₂*", "note": "One of the face's Cu has moved by 1.1 Å under the layer, and the values include that change of the face.", "rev-vdW-DF2": -1.35, "r²SCAN+rVV10": -1.37, "optB88-vdW": -1.36, "BEEF-vdW": -1.3}, {"member": "R–OH → RO* + H*", "note": "Protons moved as it relaxed. In each cell the molecules have given none to the face, where by the equation they give 2. The values are of the relaxed structure. One of the face's Cu has moved by 1.4 Å under the layer, and the values include that change of the face.", "rev-vdW-DF2": -1.0, "r²SCAN+rVV10": -1.02, "optB88-vdW": -1.01, "BEEF-vdW": -0.95}, {"member": "R–PO(OH)₂ → RPO₃H* + H*", "note": "A proton has passed between the cell's heads, which hold 0 and 2 acidic H, so the equation gives only their average form. Protons have made water of 1 of the face's own O in each cell, which stays in the layer. One of the face's O has moved by 3.7 Å under the layer, and the values include that change of the face.", "rev-vdW-DF2": 0.33, "r²SCAN+rVV10": 0.36, "optB88-vdW": 0.34, "BEEF-vdW": 0.45}, {"member": "R–SH → RS* + H*", "note": "Protons have made water of 1 of the face's own O in each cell, which stays in the layer. One of the face's O has moved by 2.9 Å under the layer, and the values include that change of the face.", "rev-vdW-DF2": -0.6, "r²SCAN+rVV10": -0.59, "optB88-vdW": -0.6, "BEEF-vdW": -0.52}, {"member": "R–SO₃H → RSO₃* + H*", "note": "One of the face's Cu has moved by 1.0 Å under the layer, and the values include that change of the face.", "rev-vdW-DF2": 0.0, "r²SCAN+rVV10": 0.0, "optB88-vdW": 0.0, "BEEF-vdW": 0.12}], "agreement": {"margin": 0.3, "all methods": {"on_each_member's_sign": {"agree": 4, "disagree": 0, "too_close_to_tell": 2}, "on_each_pair's_order": {"agree": 13, "disagree": 0, "too_close_to_tell": 2}}, "r²SCAN+rVV10 against rev-vdW-DF2": {"on_each_member's_sign": {"agree": 4, "disagree": 0, "too_close_to_tell": 2}, "on_each_pair's_order": {"agree": 13, "disagree": 0, "too_close_to_tell": 2}, "mean_difference": -0.005, "mean_absolute_difference_as_percent_of_the_mean_size": 3.3, "mean_absolute_difference_in_changes_between_members_as_percent_of_their_mean_size": 3.4}, "optB88-vdW against rev-vdW-DF2": {"on_each_member's_sign": {"agree": 4, "disagree": 0, "too_close_to_tell": 2}, "on_each_pair's_order": {"agree": 13, "disagree": 0, "too_close_to_tell": 2}, "mean_difference": -0.00167, "mean_absolute_difference_as_percent_of_the_mean_size": 0.9, "mean_absolute_difference_in_changes_between_members_as_percent_of_their_mean_size": 1.1}, "BEEF-vdW against rev-vdW-DF2": {"on_each_member's_sign": {"agree": 4, "disagree": 0, "too_close_to_tell": 2}, "on_each_pair's_order": {"agree": 13, "disagree": 0, "too_close_to_tell": 2}, "mean_difference": 0.0817, "mean_absolute_difference_as_percent_of_the_mean_size": 14.7, "mean_absolute_difference_in_changes_between_members_as_percent_of_their_mean_size": 4.7}}}]}